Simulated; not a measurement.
{"formula": "Cs3AgPo", "space_group": "P6_3/m", "property": "orbital make-up of the electronic states", "method": {"name": "r²SCAN+rVV10, with Löwdin's projections of the states", "program": "our DFT code", "known_error": "In our tests on 61 crystals, our DFT code and VASP agreed within 0.05 eV on a centre and 1 point on a share nine times in ten, but another choice of orbitals often changes a share by 10 to 60% of itself, and typically moves a centre by 0.1 eV, or by 0.3 for an early metal's d and 0.7 for a metal's p."}, "notes": ["Our DFT code projects the states on free atoms' orbitals, made orthogonal by Löwdin's method, and our own script averages over energy, so counts and shares are approximate.", "A shell's centre is the mean energy of the middle 80% of its filled states, over all its element's atoms, and its marks are the means around their 10% and 90% points. Its count includes its share of the bonds, so a formally empty shell has one too.", "Energies are from the Fermi level, and states are counted down to −12 eV, or −17 for Cs 5p and Po 6p. A shell may have gaps between its marks, so its centre is a mean and needn't be a level. Weight in a distant band can pull a mark far out, and the centre too.", "Densities of states are of both spins, and are converged to about 5%, except beside narrow peaks and in dips. Those at the Fermi level are averaged over about 0.1 eV, so beside a steep edge they take in its tail.", "The empty d shell of Cs isn't projected on, though those of Ca, Sr and Ba are. So the other atoms' figures take in part of that weight, and can read up to about a fifth higher than they would beside one of those three.", "These states are calculated without spin–orbit coupling, which would split Cs 5p and Po 6p.", "The remaining notes are on the crystal's structure and ground state.", "Nearly all the compounds of Po from which the hull is built are copies of like elements' compounds, so a missing competing phase is likelier than usual."], "caution": "Some of these results are doubtful; see the notes after them.", "values": {"filled_shells": {"Cs 5p": {"electrons_per_atom": 6.0, "centre_eV": -10.88, "lower_mark_eV": -11.2, "upper_mark_eV": -10.7}, "Ag 4d": {"electrons_per_atom": 9.9, "centre_eV": -4.81, "lower_mark_eV": -5.5, "upper_mark_eV": -4.1}, "Po 6p": {"electrons_per_atom": 5.3, "centre_eV": -2.51, "lower_mark_eV": -2.8, "upper_mark_eV": -2.3}}, "states_at_the_fermi_level_per_eV_per_atom": 0.28, "mean_states_per_eV_per_atom_in_ranges_from_the_fermi_level": {"−1.5 to 0 eV": 0.088, "−0.3 to 0 eV": 0.21, "0 to 0.3 eV": 0.52, "0 to 1.5 eV": 0.72}, "shares_at_the_fermi_level_percent": {"Po 6p": 7, "the rest": 92}, "states_at_the_fermi_level_per_eV_per_atom_of_its_element": {"Ag 4d": 0.006, "Po 6p": 0.1}}, "structure": {"cell": {"a": 10.083, "c": 5.563}, "sites": [["Cs", "6h", 0.3768, 0.079, 0.25], ["Ag", "2b", 0, 0, 0], ["Po", "2c", "1/3", "2/3", 0.25]], "relaxed_in": "r²SCAN+rVV10", "starting_structure": "a guess, made by putting other elements into another crystal's structure, with its cell estimated from like compounds, by learned potentials and a fit to DFT's volumes"}, "ground_state": {"method": "r²SCAN+rVV10", "program": "our DFT code", "energy_above_hull_meV_per_atom": 43, "magnetic_order": "none"}, "notes_on_the_results": {"notes": ["Within 1.5 eV of the Fermi level the density of states, per eV and atom and averaged over about 0.1 eV, is highest (1.66) at the upper end of that range. Within 1.5 eV of the Fermi level it is lowest (0.054) at −0.65 eV.", "The rest of the states lies in shells that aren't named, such as most elements' outer s, or in no orbital, as between the atoms. At the Fermi level it is so large that the named shells are a poor description. Most metals' empty p shells aren't projected on, so their neighbours' counts and shares take in part of that weight."]}, "run_times": {"this_property": ["Our DFT code, r²SCAN+rVV10 single point with density of states (10 atoms, 112 k-points, 768-point k-mesh for the density of states): 41 s on 16 vCPUs (Intel Xeon)."]}}